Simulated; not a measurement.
{"series": "Local modes of N_O–P_Si in hafnon, HfSiO₄, by charge", "what_changes": "the charge", "about": "These values are gathered from the members' own records, and the series may have further members that aren't given here. A pair of members is compared in the methods that have both. The methods disagree on it if two put it in opposite orders, each by more than any stated margin, and it's otherwise too close to tell if one is within that margin. Signs are counted likewise. A percentage is null where the mean size is within the margin. Agreement between methods doesn't show that they're right.", "quantities": [{"quantity": "the harmonic wavenumber of the highest local vibrational mode of the defect's light atoms and their neighbours, in cm⁻¹", "methods_and_checks": ["Plane-wave PAW DFT in VASP, by finite displacements, in cells of 64 to 224 sites. Each method relaxes the defect itself, on one fixed lattice. A mode counts as local only outside the host's phonon bands, so a defect with none may still vibrate faster than one whose mode lies in a gap between them. Another method's value is for the mode that is highest in r²SCAN, though it may not be that method's own highest. It's r²SCAN's value times their ratio, which may be from a smaller cell or fewer k-points. A small v is a vacancy. For modes of heavier atoms, r²SCAN passed a check against 45 measured lines in semiconductors, with none in an oxide. It found no mode for one. Its harmonic values of the rest were 2.0% off on average and 9% at worst, and its changes between defects in one host were 8% off, with the right sign in 269 of the 270 that were over 3%. HSE06 was about 2% off, and PBEsol and RPBE 3 to 4% too low."], "members": [{"member": "-2", "note": "In r²SCAN it lies 5% above the host's phonon bands, but so near them that the longest longitudinal optical waves, which the cell lacks, may reach it. The light atom with the largest share is N (58%), which is nearest to P at 1.56 Å and Hf at 2.11 Å.", "r²SCAN": 1174.0, "HSE06": 1178.0, "PBEsol": 1148.0, "RPBE": 1162.0}, {"member": "0", "note": "In r²SCAN it lies 8% above the host's phonon bands. The light atom with the largest share is N (67%), which is nearest to P at 1.55 Å and Hf at 2.10 Å.", "r²SCAN": 1204.0, "HSE06": 1208.0, "PBEsol": 1184.0, "RPBE": 1198.0}, {"member": "+1", "note": "In r²SCAN it lies 1% above the host's phonon bands, but so near them that the longest longitudinal optical waves, which the cell lacks, may reach it. The light atom with the largest share is P (26%), which is nearest to O at 1.54 Å and O at 1.54 Å.", "r²SCAN": 1131.0, "HSE06": 1145.0, "PBEsol": 1100.0, "RPBE": 1114.0}], "agreement": {"margin": 10.0, "all methods": {"on_each_member's_sign": {"agree": 3, "disagree": 0}, "on_each_pair's_order": {"agree": 3, "disagree": 0}}, "HSE06 against r²SCAN": {"on_each_member's_sign": {"agree": 3, "disagree": 0}, "on_each_pair's_order": {"agree": 3, "disagree": 0}, "mean_difference": 7.33, "mean_absolute_difference_as_percent_of_the_mean_size": 0.6, "mean_absolute_difference_in_changes_between_members_as_percent_of_their_mean_size": 13.7}, "PBEsol against r²SCAN": {"on_each_member's_sign": {"agree": 3, "disagree": 0}, "on_each_pair's_order": {"agree": 3, "disagree": 0}, "mean_difference": -25.7, "mean_absolute_difference_as_percent_of_the_mean_size": 2.2, "mean_absolute_difference_in_changes_between_members_as_percent_of_their_mean_size": 15.1}, "RPBE against r²SCAN": {"on_each_member's_sign": {"agree": 3, "disagree": 0}, "on_each_pair's_order": {"agree": 3, "disagree": 0}, "mean_difference": -11.7, "mean_absolute_difference_as_percent_of_the_mean_size": 1.0, "mean_absolute_difference_in_changes_between_members_as_percent_of_their_mean_size": 15.1}}}]}